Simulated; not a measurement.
{"series": "Adsorption of CO2 on bixbyite In₂O₃(111)", "what_changes": "how the surface is ended", "about": "These values are gathered from the members' own records, and the series may have further members that aren't given here. A pair of members is compared in the methods that have both. The methods disagree on it if two put it in opposite orders, each by more than any stated margin, and it's otherwise too close to tell if one is within that margin. Signs are counted likewise. A percentage is null where the mean size is within the margin. Agreement between methods doesn't show that they're right.", "quantities": [{"quantity": "adsorption energy, in eV", "methods_and_checks": ["Plane-wave PAW DFT, with one adsorbate in a periodic slab's cell. A learned potential proposed the poses, r²SCAN+rVV10 relaxed the best, and the other functionals took its lowest structure, which they relaxed again on metals and left as it was elsewhere, so another form may be lower in them. Each value is for the lowest structure found in which the adsorbate stays whole, counted from the clean slab and the free adsorbate, and is negative for binding. A member that reacted in every start, or in effect in its lowest structure, is missing. Reactions weren't searched for and no barrier was calculated, so a member with no remark on a lower product may be only metastable too. Members can also differ in their cell, as each one's coverage shows, and unlike surfaces in their slab's thickness and in how fully they're ended."], "members": [{"member": "bare bixbyite In₂O₃(111)", "note": "0.6 per nm²; C bonded to the surface's O at 1.43 Å", "r²SCAN+rVV10": -0.82, "rev-vdW-DF2": -0.5, "RPBE-D3": -0.2, "HSE06-D3": -0.92, "ωB97M-V": -0.9}, {"member": "fluorinated bixbyite In₂O₃(111), with 3.4 bridging F per nm²", "note": "0.6 per nm²; C bonded to the surface's O at 1.38 Å, with 1 In–F bond of the slab opened; its class is unchecked against measurements", "r²SCAN+rVV10": -0.54, "rev-vdW-DF2": -0.15, "RPBE-D3": 0.22, "HSE06-D3": -0.51, "ωB97M-V": -0.54}, {"member": "hydroxylated bixbyite In₂O₃(111), with 3.4 bridging OH per nm²", "note": "0.6 per nm²; C bonded to the surface's O at 1.40 Å, with 1 In–O bond of the slab opened; its class is unchecked against measurements", "r²SCAN+rVV10": -1.01, "rev-vdW-DF2": -0.61, "RPBE-D3": -0.23, "HSE06-D3": -1.02, "ωB97M-V": -1.01}], "agreement": {"margin": 0.05, "all methods": {"on_each_member's_sign": {"agree": 2, "disagree": 1}, "on_each_pair's_order": {"agree": 2, "disagree": 0, "too_close_to_tell": 1}}, "rev-vdW-DF2 against r²SCAN+rVV10": {"on_each_member's_sign": {"agree": 3, "disagree": 0}, "on_each_pair's_order": {"agree": 3, "disagree": 0}, "mean_difference": 0.37, "mean_absolute_difference_as_percent_of_the_mean_size": 46.8, "mean_absolute_difference_in_changes_between_members_as_percent_of_their_mean_size": 17.0}, "RPBE-D3 against r²SCAN+rVV10": {"on_each_member's_sign": {"agree": 2, "disagree": 1}, "on_each_pair's_order": {"agree": 2, "disagree": 0, "too_close_to_tell": 1}, "mean_difference": 0.72, "mean_absolute_difference_as_percent_of_the_mean_size": 91.1, "mean_absolute_difference_in_changes_between_members_as_percent_of_their_mean_size": 34.0}, "HSE06-D3 against r²SCAN+rVV10": {"on_each_member's_sign": {"agree": 3, "disagree": 0}, "on_each_pair's_order": {"agree": 3, "disagree": 0}, "mean_difference": -0.0267, "mean_absolute_difference_as_percent_of_the_mean_size": 5.9, "mean_absolute_difference_in_changes_between_members_as_percent_of_their_mean_size": 27.7}, "ωB97M-V against r²SCAN+rVV10": {"on_each_member's_sign": {"agree": 3, "disagree": 0}, "on_each_pair's_order": {"agree": 3, "disagree": 0}, "mean_difference": -0.0267, "mean_absolute_difference_as_percent_of_the_mean_size": 3.4, "mean_absolute_difference_in_changes_between_members_as_percent_of_their_mean_size": 17.0}}}]}